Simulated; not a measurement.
{"series": "K in amorphous films", "what_changes": "the film", "about": "These values are gathered from the members' own records, and the series may have further members that aren't given here. A pair of members is compared in the methods that have both. The methods disagree on it if two put it in opposite orders, each by more than any stated margin, and it's otherwise too close to tell if one is within that margin. Signs are counted likewise. A percentage is null where the mean size is within the margin. Agreement between methods doesn't show that they're right.", "quantities": [{"quantity": "the energy of solution from its own crystal, at the stablest charge with the Fermi level at mid-gap, in eV", "methods_and_checks": ["Plane-wave PAW DFT, at Γ, as means over one to four periodic amorphous cells. The cells were quenched by a learned potential, or built by bond switching with an assumed chemistry and annealed by one, and then relaxed by DFT. r²SCAN found the structures. The other methods are single points at its lowest sites and its one or two highest tops, and may themselves prefer others. DD-PBE0 is PBE0 with 1/ε∞ of exact exchange. The guest is one added atom, and a charge is the whole cell's. No energy of solution was checked against a measurement. Mid-gap is at another absolute energy in each film. A missed site leaves an energy too high, most often for a metal that reacts with the film."], "members": [{"member": "amorphous AlN", "note": "Some have doubts on their site or state.", "r²SCAN": 1.11, "r²SCAN+rVV10": 0.86}, {"member": "amorphous Al₂O₃", "note": "Some have doubts on their site or state.", "r²SCAN+rVV10": -1.48}, {"member": "amorphous Al₂SiO₅", "r²SCAN": -2.41, "r²SCAN+rVV10": -2.66}, {"member": "amorphous Al₃O₃N", "note": "Its charge is +1. r²SCAN's cells give -0.60 and -0.66.", "r²SCAN": -0.63, "r²SCAN+rVV10": -0.89}, {"member": "amorphous As₂Se₃", "note": "Some have doubts on their site or state.", "r²SCAN+rVV10": -2.35}, {"member": "amorphous CaMgSi₂O₆", "r²SCAN": -1.78, "r²SCAN+rVV10": -2.03}, {"member": "amorphous Ga₂O₃", "r²SCAN": -3.13, "r²SCAN+rVV10": -3.4}, {"member": "amorphous GeO₂", "note": "Its charge is +1. r²SCAN's cells give -4.02 and -3.89.", "r²SCAN": -3.96, "r²SCAN+rVV10": -4.11}, {"member": "amorphous GeSe₂", "note": "Some have doubts on their site or state.", "r²SCAN": -2.53, "r²SCAN+rVV10": -2.69}, {"member": "amorphous GeS₂", "note": "The search found the cell lower at mid-gap at charge 0, which has no value. Some have doubts on their site or state.", "r²SCAN": -2.46, "r²SCAN+rVV10": -2.61}, {"member": "amorphous Ge₂As₃Se₅", "note": "Some have doubts on their site or state.", "r²SCAN+rVV10": -2.34}, {"member": "amorphous HfAl₂O₅", "note": "Some have doubts on their site or state.", "r²SCAN": -1.32, "r²SCAN+rVV10": -1.58}, {"member": "amorphous HfO₂", "note": "Some have doubts on their site or state."}, {"member": "amorphous HfSiO₄", "note": "Some have doubts on their site or state.", "r²SCAN": -3.08, "r²SCAN+rVV10": -3.29}, {"member": "amorphous Hf₂Si₂O₅N₂", "note": "Its charge is +1. r²SCAN's cells give -1.24 and -2.38.", "r²SCAN": -1.81, "r²SCAN+rVV10": -2.08}, {"member": "amorphous InGaZnO₄", "r²SCAN": -2.64, "r²SCAN+rVV10": -2.92}, {"member": "amorphous In₂O₃", "r²SCAN": -1.59}, {"member": "amorphous LaAlO₃", "note": "Its charge is +1. r²SCAN's cells give -0.74 and -0.87.", "r²SCAN": -0.81, "r²SCAN+rVV10": -1.08}, {"member": "amorphous La₂Hf₂O₇", "note": "Its charge is +1. r²SCAN's cells give -0.94 and -0.45.", "r²SCAN+rVV10": -1.0}, {"member": "amorphous La₂O₃", "note": "Its charge is +1. r²SCAN's cells give -0.73 and -0.92. Some have doubts on their site or state. Cell 2 partly crystallised and is left out, though other metals' means in this film may include it.", "r²SCAN": -0.83, "r²SCAN+rVV10": -1.11}, {"member": "amorphous La₂Si₂O₇", "note": "Its charge is +1. r²SCAN's cells give -1.70 and -1.75.", "r²SCAN": -1.73}, {"member": "amorphous MgAl₂O₄", "r²SCAN": -1.13, "r²SCAN+rVV10": -1.37}, {"member": "amorphous MgSiO₃", "note": "Some have doubts on their site or state.", "r²SCAN": -2.32}, {"member": "amorphous Na₂Si₂O₅", "r²SCAN": -1.76, "r²SCAN+rVV10": -1.98}, {"member": "amorphous Nb₂O₅", "r²SCAN": -3.8, "r²SCAN+rVV10": -4.03}, {"member": "amorphous Sc₂O₃", "note": "Its charge is +1. r²SCAN's cells give -1.10 and -0.35.", "r²SCAN+rVV10": -0.96}, {"member": "amorphous SiBCN with 8% H", "note": "Some have doubts on their site or state.", "r²SCAN+rVV10": -1.89}, {"member": "amorphous SiOCN with 11% H", "r²SCAN": -1.74, "r²SCAN+rVV10": -1.95}, {"member": "amorphous SiO₂ with one OH group to six Si", "r²SCAN": -2.73, "r²SCAN+rVV10": -2.92}, {"member": "amorphous SiOₓ with x = 1.5", "r²SCAN": -1.65, "r²SCAN+rVV10": -1.81}, {"member": "amorphous Si₂N₂O", "note": "Some have doubts on their site or state.", "r²SCAN": -1.4}, {"member": "amorphous Si₃N₄", "note": "Some have doubts on their site or state.", "r²SCAN": -0.77, "r²SCAN+rVV10": -1.04}, {"member": "amorphous Si₄O₅N₂", "note": "Its charge is +1. r²SCAN's cells give -2.14 and -2.04.", "r²SCAN": -2.09, "r²SCAN+rVV10": -2.31}, {"member": "amorphous SnO₂", "r²SCAN": -2.97, "r²SCAN+rVV10": -3.27}, {"member": "amorphous SrTiO₃", "r²SCAN": -1.8, "r²SCAN+rVV10": -2.03}, {"member": "amorphous Ta₂O₅", "r²SCAN": -3.35, "r²SCAN+rVV10": -3.6}, {"member": "amorphous Ta₃N₅", "note": "Some have doubts on their site or state.", "r²SCAN": -2.14, "r²SCAN+rVV10": -2.46}, {"member": "amorphous TeO₂"}, {"member": "amorphous TiO₂", "r²SCAN": -3.35, "r²SCAN+rVV10": -3.6}, {"member": "amorphous TiSi₂O₆", "r²SCAN": -3.65, "r²SCAN+rVV10": -3.81}, {"member": "amorphous WO₃", "note": "Its charge is +1. r²SCAN's cells give -5.12 and -5.10.", "r²SCAN": -5.11, "r²SCAN+rVV10": -5.17}, {"member": "amorphous Y₂O₃", "note": "Its charge is +1. r²SCAN's cells give -0.33. Cell 1 partly crystallised and is left out, though other metals' means in this film may include it.", "r²SCAN": -0.33, "r²SCAN+rVV10": -0.61}, {"member": "amorphous Y₂Si₂O₇", "note": "Some have doubts on their site or state.", "r²SCAN": -2.03, "r²SCAN+rVV10": -2.3}, {"member": "amorphous ZnSnO₃", "r²SCAN+rVV10": -2.38}, {"member": "amorphous Zn₂SiO₄", "r²SCAN+rVV10": -2.81}, {"member": "amorphous ZrO₂", "r²SCAN": -1.45}, {"member": "amorphous ZrSiO₄", "r²SCAN": -3.2, "r²SCAN+rVV10": -3.41}, {"member": "amorphous Zr₂Al₂O₇", "note": "Its charge is +1. r²SCAN's cells give -0.02 and -1.40.", "r²SCAN": -0.71, "r²SCAN+rVV10": -0.95}, {"member": "amorphous silicon oxycarbide with 9% C and no H", "r²SCAN": -2.38, "r²SCAN+rVV10": -2.55}, {"member": "amorphous sp²-bonded BN", "note": "Some have doubts on their site or state.", "r²SCAN+rVV10": -2.34}, {"member": "borophosphosilicate glass with three B and two P to 14 Si", "r²SCAN": -2.7, "r²SCAN+rVV10": -2.91}, {"member": "borosilicate glass with four B to 15 Si", "note": "Its charge is +1. r²SCAN's cells give -2.30 and -2.50.", "r²SCAN": -2.4, "r²SCAN+rVV10": -2.6}, {"member": "fluorosilicate glass (SiOF) with 7% F", "r²SCAN": -2.55, "r²SCAN+rVV10": -2.74}, {"member": "hydrogenated amorphous carbon (a-C:H) with 36% H", "note": "Its charge is +1. r²SCAN's cells give -0.26 and -0.55. Some have doubts on their site or state.", "r²SCAN": -0.4, "r²SCAN+rVV10": -0.61}, {"member": "hydrogenated amorphous silicon carbide (SiC:H) with 42% H", "note": "Its charge is +1. r²SCAN's cells give -0.48, -0.31 and -0.52. Some have doubts on their site or state.", "r²SCAN": -0.44, "r²SCAN+rVV10": -0.62}, {"member": "hydrogenated amorphous silicon carbonitride (SiCN:H) with 21% H", "note": "No lower charge than the stablest was tried. Some have doubts on their site or state."}, {"member": "hydrogenated amorphous silicon carbonitride (SiCN:H) with 39% H", "note": "Its charge is +1. r²SCAN's cells give -0.67, -0.66, -0.73 and -0.98. Some have doubts on their site or state.", "r²SCAN": -0.76, "r²SCAN+rVV10": -0.95}, {"member": "hydrogenated amorphous silicon nitride (SiN:H) with 20% H", "note": "Some have doubts on their site or state.", "r²SCAN": -1.17, "r²SCAN+rVV10": -1.44}, {"member": "hydrogenated amorphous silicon, with 10% H", "note": "Some have doubts on their site or state.", "r²SCAN": -1.43, "r²SCAN+rVV10": -1.61}, {"member": "organosilicate glass (SiCOH) with CH₂ as a quarter of its bridges", "r²SCAN": -1.58, "r²SCAN+rVV10": -1.8}, {"member": "organosilicate glass (SiCOH) with one methyl group to each Si", "r²SCAN": -1.41, "r²SCAN+rVV10": -1.62}, {"member": "organosilicate glass (SiCOH) with one methyl group to three Si", "r²SCAN": -1.94, "r²SCAN+rVV10": -2.13}, {"member": "organosilicate glass (SiCOH) with two methyl groups to three Si", "r²SCAN": -1.98}, {"member": "phosphosilicate glass with one P to eight Si", "r²SCAN": -2.48, "r²SCAN+rVV10": -2.68}, {"member": "porous organosilicate glass (SiCOH) with two methyl groups to three Si", "r²SCAN": -1.73, "r²SCAN+rVV10": -1.9}, {"member": "silicon-rich hydrogenated amorphous silicon nitride (SiN:H) with 13% H", "r²SCAN": -1.34}]}, {"quantity": "the energy of solution from the free atom, at the stablest charge with the Fermi level at mid-gap, in eV", "methods_and_checks": ["Plane-wave PAW DFT, at Γ, as means over one to four periodic amorphous cells. The cells were quenched by a learned potential, or built by bond switching with an assumed chemistry and annealed by one, and then relaxed by DFT. r²SCAN found the structures. The other methods are single points at its lowest sites and its one or two highest tops, and may themselves prefer others. DD-PBE0 is PBE0 with 1/ε∞ of exact exchange. The guest is one added atom, and a charge is the whole cell's. No energy of solution was checked against a measurement. Mid-gap is at another absolute energy in each film. A missed site leaves an energy too high, most often for a metal that reacts with the film."]}]}